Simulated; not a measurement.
{"subject": "Segregation of Ru to the Σ3 (112)[1-10] symmetric tilt boundary of Cu (fcc)", "series": ["Guests at the Σ3 (112)[1-10] symmetric tilt boundary of Cu (fcc), in which the guest changes", "Ru at the grain boundaries of Cu (fcc), in which the boundary changes", "Ru at the Σ3 (112)[1-10] symmetric tilt boundary of fcc metals, in which the host changes"], "method": "Plane-wave PAW r²SCAN, at a cutoff of 450 eV, with no spin–orbit coupling, zero-point energy or entropy. The periodic cell has 232 sites and one guest for every 0.63 nm² of the boundary, 8.0 Å from its images. Its size is fixed, and its second boundary, whose atoms are held, is 21.3 Å away. The learned potential PET-MAD proposed forms at the boundary from 25 starts. r²SCAN relaxed 7 of those forms, mostly the likeliest to be lowest. The perfect crystal, in a cell of 108 sites, was searched likewise. The starts had the guest both on sites and in holes, and an atom that it replaces goes to the perfect crystal. A guest beside a vacancy wasn't tried, and a large one may lie lower there. Relaxations ran to 0.015 eV/Å, looser than the program's default, on 6 k-points with a Gaussian smearing of 0.25 eV. Each energy is a single point on 21 k-points, at a smearing of 0.15 eV, with a search for lower electronic states, extrapolated to no smearing. In those the program solves a few k-points and interpolates to the rest, which isn't its default, and the search's trials take a coarser mesh. The other cells' meshes are about as dense. The other methods are such single points on r²SCAN's lowest structures, scaled to their own volume of Cu: PBEsol (360 eV, lengths × 0.9964) and RPBE (360 eV, lengths × 1.0269). Neighbours are an element's atoms up to 1.25 times as far as its nearest. A segregation energy is a form's energy less that of the guest's lowest form in the perfect crystal, so a negative one means that the boundary binds it. Whether the guest would dissolve or precipitate isn't tested.", "known_errors": "In our tests on 14 cases in metals, twice the area moved the lowest segregation energy by 0.04 eV on average (6% of the mean size, and at most 0.20 eV), and the change in the work of separation by 0.05 eV on average (5% of the mean size, and at most 0.39 eV). Harder searches on other potentials found a form over 0.05 eV lower, in the bulk or at the boundary, in none of 40 random cases, and on the faces in 1 of 40.", "lab_check": "This sort missed its lab check, of segregation energies in metals. Differences between guests' enthalpies in one metal were off by 0.43 eV, or 139% of their measured size. The median of three of our higher-energy boundaries stood for a polycrystal. Ours is the lowest site's energy at 0 K, while a measurement is made hot, and averages over many sites.", "clean_boundary": {"method": "r²SCAN", "crystal": "fcc", "sigma": 3, "disorientation_deg": 60.0, "energy_J_m2": 0.657, "excess_volume_A": 0.1, "work_of_separation_J_m2": 2.94, "roomiest_hole_radius_A": 1.91, "roomiest_hole_radius_in_the_bulk_A": 1.79, "repeat_in_coincidence_cells": 1, "found_by": "A search of 1,000 trials on interatomic potentials, ranked by the learned PET-MAD, varied the grains' slide, the boundary's number of atoms and its repeat, at the crystal's composition. r²SCAN relaxed the lowest candidates, and this is the lowest of those that ended soundly, or the simplest that ties with it."}, "in_the_perfect_crystal": [{"form": "in place of Cu", "r²SCAN": {"site_without_the_guest": {"neighbours": "12 Cu at a mean 2.53 Å", "Voronoi_volume_A3": 11.4}, "guest_to_neighbours_A": {"Cu": [2.55, 2.55, 2.56, 2.56, 2.56, 2.56, 2.56, 2.56, 2.56, 2.56, 2.56, 2.56]}, "guest_Voronoi_volume_A3": 11.8, "largest_move_of_the_host_A": 0.03, "guest_Bader_charge_e": -0.25}}], "at_the_boundary": [{"form": "in place of Cu, 3.2 Å from the plane", "such_places_per_nm2": 6.39, "r²SCAN": {"site_without_the_guest": {"neighbours": "13 Cu at a mean 2.61 Å", "Voronoi_volume_A3": 12.0}, "guest_to_neighbours_A": {"Cu": [2.49, 2.5, 2.52, 2.55, 2.55, 2.57, 2.58, 2.67, 2.67, 2.71, 2.71, 2.8, 2.86]}, "guest_Voronoi_volume_A3": 12.4, "largest_move_of_the_host_A": 0.1, "guest_Bader_charge_e": -0.21, "segregation_energy_eV": -0.08}}, {"form": "in place of Cu, 1.6 Å from the plane (the roomiest site)", "such_places_per_nm2": 6.39, "r²SCAN": {"site_without_the_guest": {"neighbours": "13 Cu at a mean 2.60 Å", "Voronoi_volume_A3": 12.1}, "guest_to_neighbours_A": {"Cu": [2.54, 2.54, 2.55, 2.55, 2.6, 2.6, 2.61, 2.61, 2.64, 2.64, 2.66, 2.74, 2.74]}, "guest_Voronoi_volume_A3": 12.3, "largest_move_of_the_host_A": 0.15, "guest_Bader_charge_e": -0.23, "segregation_energy_eV": -0.08}}, {"form": "in place of Cu, 0.9 Å from the plane", "such_places_per_nm2": 6.39, "r²SCAN": {"site_without_the_guest": {"neighbours": "12 Cu at a mean 2.58 Å", "Voronoi_volume_A3": 12.0}, "guest_to_neighbours_A": {"Cu": [2.5, 2.5, 2.5, 2.55, 2.55, 2.56, 2.56, 2.62, 2.72, 2.72, 2.8, 2.8, 3.04]}, "guest_Voronoi_volume_A3": 12.5, "largest_move_of_the_host_A": 0.12, "guest_Bader_charge_e": -0.2, "segregation_energy_eV": -0.04}}, {"form": "in place of Cu, 3.2 Å from the plane", "such_places_per_nm2": 6.39, "r²SCAN": {"site_without_the_guest": {"neighbours": "12 Cu at a mean 2.52 Å", "Voronoi_volume_A3": 11.3}, "guest_to_neighbours_A": {"Cu": [2.51, 2.51, 2.53, 2.53, 2.54, 2.54, 2.55, 2.55, 2.56, 2.56, 2.56, 2.67]}, "guest_Voronoi_volume_A3": 11.7, "largest_move_of_the_host_A": 0.15, "guest_Bader_charge_e": -0.26, "segregation_energy_eV": 0.03}}, {"form": "in place of Cu, 2.0 Å from the plane", "such_places_per_nm2": 6.39, "r²SCAN": {"site_without_the_guest": {"neighbours": "12 Cu at a mean 2.52 Å", "Voronoi_volume_A3": 11.3}, "guest_to_neighbours_A": {"Cu": [2.53, 2.54, 2.54, 2.54, 2.54, 2.54, 2.55, 2.55, 2.55, 2.55, 2.57, 2.57]}, "guest_Voronoi_volume_A3": 11.7, "largest_move_of_the_host_A": 0.1, "guest_Bader_charge_e": -0.24, "segregation_energy_eV": 0.07}}, {"form": "in place of Cu, 2.5 Å from the plane", "such_places_per_nm2": 6.39, "r²SCAN": {"site_without_the_guest": {"neighbours": "11 Cu at a mean 2.51 Å", "Voronoi_volume_A3": 11.7}, "guest_to_neighbours_A": {"Cu": [2.46, 2.51, 2.52, 2.54, 2.54, 2.55, 2.55, 2.56, 2.56, 2.6, 2.6]}, "guest_Voronoi_volume_A3": 12.2, "largest_move_of_the_host_A": 0.15, "guest_Bader_charge_e": -0.22, "segregation_energy_eV": 0.09}}, {"form": "in place of Cu, 0.9 Å from the plane (the tightest site)", "such_places_per_nm2": 6.39, "r²SCAN": {"site_without_the_guest": {"neighbours": "12 Cu at a mean 2.51 Å", "Voronoi_volume_A3": 11.0}, "guest_to_neighbours_A": {"Cu": [2.48, 2.48, 2.51, 2.51, 2.52, 2.52, 2.54, 2.54, 2.54, 2.54, 2.56, 2.72]}, "guest_Voronoi_volume_A3": 11.5, "largest_move_of_the_host_A": 0.27, "guest_Bader_charge_e": -0.26, "segregation_energy_eV": 0.21}}], "lowest_form": {"segregation_energy_eV": {"r²SCAN": -0.08, "PBEsol": -0.08, "RPBE": -0.03}, "agreement": "In r²SCAN and PBEsol the boundary binds the guest. In RPBE the value is within 0.05 eV of zero. They span 0.05 eV, or 62% of the largest."}, "cohesion": {"method": "The cell is parted at the weakest cut that was found for the clean boundary (others may be as weak) by 13 Å of vacuum, with a dipole correction, and relaxed. The change in the work of separation is the guest's energy on the faces less that in its lowest form at the boundary (Rice and Wang's measure), so a positive one strengthens it and a negative one embrittles it. This is ideal brittle parting, with no plasticity, and it matters only as far as the guest gathers there. r²SCAN relaxed 3 of the potential's forms on the faces.", "lab_check": "This sort passed its lab check, of the sign of a guest's effect on cohesion in metals. Most of those measurements are loose, and the size of the change is unchecked.", "with_the_guest_in_its_lowest_form_on_or_just_under_either_face": {"form": "in place of Cu, 2.0 Å beneath the outermost plane of a face", "r²SCAN": {"site_without_the_guest": {"neighbours": "12 Cu at a mean 2.52 Å", "Voronoi_volume_A3": 11.2}, "guest_to_neighbours_A": {"Cu": [2.47, 2.47, 2.54, 2.55, 2.55, 2.55, 2.55, 2.55, 2.57, 2.57, 2.59, 2.59]}, "guest_Voronoi_volume_A3": 11.7, "largest_move_of_the_host_A": 0.12, "guest_Bader_charge_e": -0.23, "change_in_work_function_eV": -0.05, "segregation_energy_eV": 0.02}, "change_in_work_of_separation_eV_per_guest": {"r²SCAN": 0.11, "PBEsol": 0.11, "RPBE": 0.05}, "at_this_coverage": {"r²SCAN": {"J_m2": 0.03, "percent_of_the_clean_work": 1.0}}, "agreement": "In r²SCAN and PBEsol it raises the work of separation of the boundary. In RPBE the value is within 0.05 eV of zero. They span 0.06 eV, or 55% of the largest."}, "with_the_guest_left_where_that_cut_finds_it": "That cut misses the guest, which stays 3.5 Å under a face."}, "structure": {"about": "The lowest form at the boundary, relaxed in r²SCAN, in Å, from the guest outwards. The boundary is normal to z.", "cell": [[5.057, 6.193, 0.0], [-5.057, 6.193, 0.0], [0.0, 0.0, 42.538]], "atoms": "Ru 0.00 0.00 0.00; Cu -1.29 -2.12 -0.26; Cu 1.29 -2.12 -0.26; Cu 0.00 2.21 -1.22; Cu -2.55 0.00 0.03; Cu 2.55 0.00 0.04; Cu -1.27 2.00 1.00; Cu 1.27 2.00 1.00; Cu -1.27 -0.08 2.35; Cu 1.27 -0.08 2.35; Cu 1.26 0.37 -2.37; Cu -1.26 0.37 -2.37; Cu 0.00 -2.14 1.81; Cu 0.00 -1.73 -2.27; Cu -2.52 2.16 -1.19; Cu 2.52 2.16 -1.19; Cu 0.00 1.96 3.19; Cu -2.53 -2.15 1.82; Cu 2.53 -2.15 1.82; Cu -2.53 -1.73 -2.29; Cu 2.53 -1.73 -2.29; Cu 0.00 -4.03 -1.19; Cu -1.26 4.12 -0.26; Cu 1.26 4.12 -0.26; Cu 0.00 4.05 1.82; Cu -1.27 2.61 -3.36; Cu 1.27 2.61 -3.36; Cu -3.80 -0.09 2.36; Cu 3.80 -0.09 2.36; Cu -3.79 0.37 -2.37; Cu 3.79 0.37 -2.37; Cu -2.53 1.96 3.19; Cu -1.26 -4.22 1.01; Cu 2.53 1.96 3.19; Cu 1.27 -4.22 1.00; Cu 0.00 -0.11 4.59; Cu -1.26 -2.16 3.95; Cu -1.26 -1.24 -4.33; Cu 1.27 -2.16 3.95; Cu 1.26 -1.24 -4.33; Cu 0.00 0.90 -4.78; Cu 0.00 4.47 -2.30; Cu -1.26 -3.59 -3.35; Cu 1.27 -3.59 -3.35; Cu -2.52 -0.10 4.60; Cu 2.53 -0.11 4.60; Cu 0.00 -4.23 3.19; Cu -2.52 0.89 -4.77; Cu 2.53 0.89 -4.77; Cu -1.26 4.03 3.95; Cu 1.27 4.03 3.95; Cu -1.26 1.95 5.37; Cu 1.27 1.95 5.37; Cu -3.78 -1.23 -4.33; Cu 3.79 -1.23 -4.33; Cu 0.00 -6.18 0.03; Cu 0.01 -2.18 6.11; Cu 0.00 -1.20 -6.45; Cu -1.26 2.92 -5.75; Cu 1.27 2.92 -5.75; Cu -1.26 -3.28 -5.74; Cu 1.27 -3.28 -5.74; Cu -1.26 -0.12 6.81; Cu 1.27 -0.12 6.81; Cu -2.52 -2.18 6.11; Cu -1.26 -4.24 5.38; Cu 1.27 -4.24 5.38; Cu 2.53 -2.18 6.11; Cu -2.52 -1.20 -6.45; Cu 2.53 -1.20 -6.45; Cu 0.00 -5.30 -4.77; Cu -1.26 0.85 -7.08; Cu 1.27 0.85 -7.08; Cu 0.01 4.01 6.11; Cu 0.00 6.09 4.60; Cu -3.79 -0.12 6.81; Cu 3.80 -0.12 6.81; Cu 0.01 1.94 7.57; Cu -3.79 0.85 -7.07; Cu 3.80 0.85 -7.08; Cu 0.00 4.99 -6.45; Cu -2.52 1.94 7.56; Cu 2.53 1.94 7.56; Cu 0.01 2.91 -7.91; Cu 0.01 -3.28 -7.91; Cu -1.26 -2.19 8.29; Cu 1.27 -2.19 8.30; Cu 0.01 -4.25 7.57; Cu -1.26 -1.21 -8.62; Cu 1.27 -1.21 -8.62; Cu -2.52 2.91 -7.91; Cu 2.53 2.91 -7.91; Cu 0.01 -0.13 9.00; Cu -1.26 4.00 8.29; Cu 1.27 4.00 8.29; Cu 0.01 0.84 -9.31; Cu -2.52 -0.12 9.00; Cu 2.54 -0.12 9.00; Cu -3.79 -1.21 -8.62; Cu 3.80 -1.21 -8.62; Cu -2.52 0.84 -9.31; Cu 2.54 0.84 -9.31; Cu -1.26 1.93 9.76; Cu 1.27 1.93 9.76; Cu -1.26 2.91 -10.08; Cu 1.27 2.91 -10.08; Cu -1.26 -3.29 -10.08; Cu 1.27 -3.29 -10.08; Cu 0.01 -2.20 10.48; Cu -1.26 -4.26 9.76; Cu 1.27 -4.26 9.76; Cu 0.01 -5.35 -9.30; Cu 0.01 6.07 9.00; Cu 0.01 -1.22 -10.80; Cu -2.52 -2.20 10.48; Cu 2.54 -2.20 10.48; Cu -2.52 -1.22 -10.80; Cu 2.54 -1.22 -10.80; Cu 0.01 4.00 10.48; Cu -1.25 -0.13 11.19; Cu 1.28 -0.13 11.19; Cu -1.26 0.84 -11.51; Cu 1.27 0.84 -11.51; Cu -3.78 -0.13 11.19; Cu 3.80 -0.13 11.19; Cu 0.01 4.97 -10.80; Cu 0.01 1.93 11.97; Cu -3.78 0.84 -11.51; Cu 3.80 0.84 -11.51; Cu -2.52 1.93 11.97; Cu 2.54 1.93 11.97; Cu 0.01 2.90 -12.27; Cu 0.01 -4.27 11.96; Cu 0.01 -3.29 -12.27; Cu -2.52 2.90 -12.27; Cu 2.54 2.90 -12.27; Cu -1.25 -2.21 12.66; Cu 1.28 -2.21 12.66; Cu -1.25 -1.23 -12.98; Cu 1.27 -1.23 -12.98; Cu -1.25 3.98 12.66; Cu 1.28 3.98 12.66; Cu 0.01 -0.14 13.37; Cu -3.78 -1.23 -12.98; Cu 3.80 -1.23 -12.98; Cu -2.51 -0.14 13.37; Cu 2.54 -0.14 13.37; Cu 0.01 0.83 -13.71; Cu -2.52 0.83 -13.71; Cu 2.54 0.83 -13.71; Cu -1.25 1.92 14.19; Cu 1.28 1.92 14.19; Cu 0.01 6.05 13.36; Cu 0.01 -5.36 -13.71; Cu -1.25 2.89 -14.47; Cu 1.28 2.89 -14.47; Cu -1.25 -4.27 14.19; Cu 1.28 -4.27 14.19; Cu -1.25 -3.30 -14.47; Cu 1.27 -3.30 -14.47; Cu 0.01 -2.22 14.82; Cu -2.51 -2.22 14.82; Cu 2.54 -2.22 14.82; Cu 0.01 -1.24 -15.16; Cu 0.01 3.97 14.82; Cu -2.52 -1.24 -15.16; Cu 2.54 -1.24 -15.16; Cu -1.25 -0.15 15.53; Cu 1.28 -0.15 15.53; Cu 0.01 4.95 -15.16; Cu -1.25 0.83 -15.90; Cu 1.28 0.83 -15.90; Cu -3.78 -0.15 15.53; Cu 3.81 -0.15 15.53; Cu -3.78 0.83 -15.90; Cu 3.81 0.83 -15.90; Cu 0.02 1.88 16.50; Cu -2.51 1.88 16.50; Cu 2.54 1.88 16.50; Cu 0.01 2.88 -16.68; Cu 0.01 -3.31 -16.68; Cu 0.01 -4.32 16.50; Cu -2.52 2.88 -16.68; Cu 2.54 2.88 -16.68; Cu -1.25 -2.19 16.94; Cu 1.28 -2.19 16.94; Cu -1.25 -1.25 -17.32; Cu 1.28 -1.25 -17.32; Cu -1.25 4.00 16.94; Cu 1.28 4.00 16.94; Cu -3.78 -1.25 -17.32; Cu 3.81 -1.25 -17.32; Cu -1.25 0.17 17.92; Cu 1.28 0.17 17.92; Cu 0.02 0.82 -18.08; Cu -2.51 0.82 -18.08; Cu 2.54 0.82 -18.08; Cu -3.78 0.17 17.92; Cu 3.81 0.17 17.92; Cu 0.02 -5.37 -18.08; Cu 0.02 -1.69 18.98; Cu -1.25 2.40 18.93; Cu 1.28 2.40 18.93; Cu -1.25 2.86 -18.92; Cu 1.28 2.86 -18.92; Cu -2.51 -1.69 18.98; Cu 2.54 -1.69 18.98; Cu -1.25 -3.34 -18.92; Cu 1.28 -3.34 -18.92; Cu -1.25 -3.80 18.93; Cu 1.28 -3.80 18.93; Cu 0.02 -1.27 -19.45; Cu 0.01 4.50 18.98; Cu -2.51 -1.27 -19.45; Cu 2.54 -1.27 -19.45; Cu 0.02 4.92 -19.45; Cu 0.02 0.57 20.08; Cu -2.51 0.57 20.08; Cu 2.54 0.57 20.08; Cu -1.25 0.78 -20.27; Cu 1.28 0.78 -20.27; Cu -3.77 0.78 -20.27; Cu 3.81 0.78 -20.27; Cu 0.02 -5.62 20.08; Cu -1.25 -1.37 21.01; Cu 1.28 -1.37 21.01; Cu -3.78 -1.37 21.01; Cu 3.81 -1.37 21.01; Cu 0.02 2.74 -21.24; Cu 0.02 -3.45 -21.24; Cu -2.51 2.74 -21.24; Cu 2.55 2.74 -21.24"}, "run_times": ["relaxations with the learned potential PET-MAD, which propose the guest's sites, 3 runs (108 to 232 atoms): 247 to 626 s each on 16 vCPUs (AMD EPYC).", "r²SCAN relaxation, 4 runs (108 to 109 atoms): 95 to 353 s each on 8 vCPUs (AMD EPYC).", "r²SCAN single point, with a search for lower electronic states, in the DFT code (108 atoms): 354 s on 16 vCPUs (AMD EPYC).", "r²SCAN single point, with a search for lower electronic states, in the DFT code, 12 runs (108 to 232 atoms): 28 to 165 s each on one H200.", "PBEsol stresses of the perfect crystal, for its lattice, in the DFT code (1 atoms): 4 s on 16 vCPUs (AMD EPYC).", "PBEsol single point, with a search for lower electronic states, in the DFT code, 2 runs (108 atoms): 319 to 565 s each on 8 vCPUs (AMD EPYC).", "RPBE stresses of the perfect crystal, for its lattice, in the DFT code (1 atoms): 5 s on 16 vCPUs (AMD EPYC).", "RPBE single point, with a search for lower electronic states, in the DFT code, 2 runs (108 atoms): 466 to 758 s each on 8 vCPUs (AMD EPYC).", "r²SCAN relaxation, 2 runs (232 atoms): 412 to 514 s each on 16 vCPUs (AMD EPYC).", "r²SCAN relaxation, 7 runs (232 atoms): 605 to 1,625 s each on 32 vCPUs (AMD EPYC, Intel Xeon).", "PBEsol single point, with a search for lower electronic states, in the DFT code, 4 runs (232 atoms): 39 to 65 s each on one H200.", "RPBE single point, with a search for lower electronic states, in the DFT code, 5 runs (232 atoms): 42 to 72 s each on one H200.", "r²SCAN relaxation, 5 runs (232 atoms): 21 to 66 s each on one H200.", "PBEsol single point, with a search for lower electronic states, in the DFT code (232 atoms): 60 s on one H100."]}